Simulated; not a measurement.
{"material": "P4₂/ncm AuI(001) on P6₃mc AlN(10-10)", "family": "junctions of semiconductors and insulators", "design": {"substrate": "AlN", "film": "AuI", "fit": 1}, "method": "One abrupt interface between two stoichiometric slabs in vacuum, at 0 K, with the film strained to the substrate. Indices are on the axes of each space group's standard setting. Each crystal was relaxed beforehand in r²SCAN+rVV10 in VASP. The learned potential PET-MAD ranked its faces and endings, and with D3 chose the arrangement, and but for magnetic metals and some other magnets set the film's thinning and inner displacements and each slab's far face, which DFT holds as they are. r²SCAN+rVV10 in our DFT code (PAW, 480 eV, dipole correction) relaxed up to 6 Å on each side of the interface, and the same atoms of each slab alone, for up to three pairs of endings. The values are those of the pair with the highest work of separation less the cost of its two cuts, which is the potential's less what the bare slabs gain in DFT. Band edges are those of the unstrained bulk crystals in HSE06, plus any spin–orbit shift from r²SCAN in VASP, lined up by the atoms' potentials in each slab's middle, and followed to the interface along any field there.", "check_against_measurements": {"summary": "The valence offsets were compared with published measurements on 103 pairs, whatever face was measured, and the conduction offsets on 40, many of them derived from measured gaps. They were 0.91 and 0.93 eV off (root mean square). Half of the valence offsets were within 0.38 eV, but 19 missed by over 1 eV, and the worst by 3.9 eV. Sorted afterwards, those with a face that is said to be made neutral by a partly filled plane, or with a warning of a field, did no better than predicting no change, and those with a gap of over 6 eV were about 1.2 eV off. The work and the dipole are unchecked. About a fifth of the library was added after this comparison: most of its magnets, ordered alloys and semimetals, every crystal of over 24 atoms, and those with Pr, Nd or a noble gas.", "properties": {"valence offset": {"bar": "missed, with a mean error in a change of 0.92 eV, against a bar of 0.35 and 1.76 for predicting no change", "least_change_taken_as_resolved": "0.95 eV"}, "conduction offset": {"bar": "missed, with a mean error in a change of 0.70 eV, against a bar of 0.35 and 1.42 for predicting no change", "least_change_taken_as_resolved": "0.95 eV"}}}, "warnings": ["Nothing tests how far the two crystals would react in time, or whether this interface could be grown. Other faces, endings or oxygen contents can give very different values."], "substrate": {"formula": "AlN", "space_group": "P6_3mc", "lattice_lengths_A": [3.102, 3.102, 4.972], "face": "(10-10)", "cells_in_the_ending": 1, "outer_planes_before_relaxing": "AlN, AlN at 0.9 Å, AlN at 2.7 Å", "on_the_relaxed_bare_face": "each element's outermost atom lies at a depth of 0.0 Å for N and 0.2 Å for Al", "hse06_gap_eV": 5.64, "r2scan_rvv10_gap_without_spin_orbit_coupling_eV": 4.88, "spin_orbit_coupling_included": false, "bare_ionisation_energy_eV": 6.85, "bare_electron_affinity_eV": 1.21}, "film": {"formula": "AuI", "space_group": "P4_2/ncm", "lattice_lengths_A": [4.278, 4.278, 13.999], "face": "(001)", "cells_in_the_ending": 1, "outer_planes_before_relaxing": "I, Au₂ at 2.1 Å", "on_the_relaxed_bare_face": "each element's outermost atom lies at a depth of 0.0 Å for I and 2.2 Å for Au", "note": "The lattice lengths are the unstrained crystal's, and the bare levels the strained film's.", "hse06_gap_eV": 2.1, "r2scan_rvv10_gap_without_spin_orbit_coupling_eV": 1.67, "spin_orbit_coupling_included": true, "bare_ionisation_energy_eV": 5.17, "bare_electron_affinity_eV": 3.07}, "fit": "5 cells of AuI(001) on 6 of AlN(10-10), with [110] along [1-210], in 92.5 Å² and 228 atoms; the film is strained by +2.5% and −1.4% in the plane and −0.3% along its normal", "values": {"valence_offset_eV": 1.4, "conduction_offset_eV": -2.14, "work_of_separation_J_per_m2": 0.35, "shortest_distance_across_A": 3.04, "interface_dipole_eV": -0.28, "alignment": "straddling (type I), with the lower conduction edge in AuI and the higher valence edge in AuI"}, "standard_errors": {}, "definitions": {"valence_offset_eV": "The film's valence edge less the substrate's.", "conduction_offset_eV": "The film's conduction edge less the substrate's.", "work_of_separation_J_per_m2": "The energy to part the interface into two relaxed slabs, with the film still strained.", "shortest_distance_across_A": "The shortest distance between an atom of the substrate and one of the film.", "interface_dipole_eV": "How far joining raises the film's levels against the substrate's, from where a common vacuum level puts them."}, "search": ["the learned potential PET-MAD, with D3's dispersion, relaxed 32 placings, and has a work of separation of 0.35 J/m² for this one", "AlN ends, before relaxing and in one cell of its face, in AlN, AlN at 0.9 Å, AlN at 2.7 Å", "AuI ends, before relaxing and in one cell of its face, in I, Au₂ at 2.1 Å"], "other_endings": [], "bonding": "shortest distance across 3.04 Å (I–N, the film's atom first); contacts within 1.17 times their covalent radii and 0.7 Å of both atoms' shortest: none", "structure": {"cell_A": [[-6.203, 0.0, 0.0], [-3.102, -14.915, 0.0], [0.0, 0.0, 51.2]], "symbols": "Al N Al N Al N Al N Al N Al N Al N Al N Al N Al N Al N Al N Al N Al N Al N Al N Al N Al N Al N Al N Al N Al N Al N Al N Al N Al N Al N Al N Al N Al N Al N Al N Al N Al N Al N Al N Al N Al N Al N Al N Al N Al N Al N Al N Al N Al N Al N Al N Al N Al N Al N Al N Al N Al N Al N Al N Al N Al N Al N Al N Al N Al N Al N Al N Al N Al N Al N Al N Al N Al N Al N Al N Al N Al N Al N Al N Al N Al N Al N Al N Al N Al N Al N Al N I Au Au I I Au Au I I Au Au I I Au Au I I Au Au I I Au Au I I Au Au I I Au Au I I Au Au I I Au Au I I Au Au I I Au Au I I Au Au I I Au Au I I Au Au I", "substrate_atoms": 168, "positions_from_the_learned_potential_A": [[-3.1, -5.11, 6.75], [-3.1, -6.86, 6.56], [-4.65, -7.44, 7.32], [-4.65, -9.34, 7.39], [-4.65, -4.99, 9.23], [-4.65, -6.88, 9.2], [-6.2, -7.45, 10.08], [-6.2, -9.36, 10.08], [-3.1, -4.98, 11.88], [-3.1, -6.88, 11.88], [-4.65, -7.47, 12.77], [-4.65, -9.36, 12.77], [-4.65, -4.98, 14.56], [-4.65, -6.88, 14.56], [-6.2, -7.47, 15.46], [-6.2, -9.36, 15.46], [-3.1, -4.98, 17.25], [-3.1, -6.88, 17.25], [-4.65, -7.47, 18.14], [-4.65, -9.36, 18.14], [-4.65, -4.97, 19.94], [-4.65, -6.87, 19.94], [-6.2, -7.48, 20.8], [-6.2, -9.36, 20.81], [-3.09, -4.94, 22.68], [-3.1, -6.84, 22.64], [-4.65, -7.57, 23.27], [-4.65, -9.33, 23.43], [-3.1, -0.13, 6.75], [-3.1, -1.88, 6.56], [-4.65, -2.47, 7.32], [-4.65, -4.37, 7.39], [-4.65, -0.02, 9.23], [-4.65, -1.91, 9.2], [-6.2, -2.48, 10.08], [-6.2, -4.39, 10.08], [-3.1, -0.01, 11.88], [-3.1, -1.91, 11.88], [-4.65, -2.49, 12.77], [-4.65, -4.39, 12.77], [-4.65, -0.01, 14.56], [-4.65, -1.91, 14.56], [-6.2, -2.49, 15.46], [-6.2, -4.39, 15.46], [-3.1, -0.01, 17.25], [-3.1, -1.91, 17.25], [-4.65, -2.49, 18.14], [-4.65, -4.39, 18.14], [-7.75, -14.91, 19.94], [-4.65, -1.9, 19.94], [-6.21, -2.51, 20.8], [-6.2, -4.39, 20.82], [-6.19, -14.89, 22.68], [-3.09, -1.87, 22.64], [-4.66, -2.59, 23.26], [-4.65, -4.35, 23.42], [-6.21, -5.11, 6.75], [-6.2, -6.86, 6.56], [-1.55, -7.44, 7.32], [-7.76, -9.34, 7.39], [-1.55, -4.99, 9.23], [-1.55, -6.88, 9.2], [-3.1, -7.45, 10.08], [-3.1, -9.36, 10.08], [-6.2, -4.98, 11.88], [-6.2, -6.88, 11.88], [-7.75, -7.47, 12.77], [-7.75, -9.36, 12.77], [-1.55, -4.98, 14.56], [-1.55, -6.88, 14.56], [-3.1, -7.47, 15.46], [-3.1, -9.36, 15.46], [-6.2, -4.98, 17.25], [-6.2, -6.88, 17.25], [-7.75, -7.47, 18.14], [-7.75, -9.36, 18.14], [-1.55, -4.97, 19.94], [-1.55, -6.87, 19.94], [-3.1, -7.48, 20.8], [-3.1, -9.36, 20.81], [-6.21, -4.94, 22.68], [-6.21, -6.84, 22.64], [-7.76, -7.57, 23.32], [-7.75, -9.34, 23.42], [-6.21, -0.13, 6.75], [-6.2, -1.88, 6.56], [-1.55, -2.47, 7.32], [-1.55, -4.37, 7.39], [-1.55, -0.02, 9.23], [-1.55, -1.91, 9.2], [-3.1, -2.48, 10.08], [-3.1, -4.39, 10.08], [-6.2, -0.01, 11.88], [-6.2, -1.91, 11.88], [-1.55, -2.49, 12.77], [-1.55, -4.39, 12.77], [-1.55, -0.01, 14.56], [-1.55, -1.91, 14.56], [-3.1, -2.49, 15.46], [-3.1, -4.39, 15.46], [-6.2, -0.01, 17.25], [-6.2, -1.91, 17.25], [-1.55, -2.49, 18.14], [-1.55, -4.39, 18.14], [-4.65, -14.91, 19.94], [-1.55, -1.9, 19.94], [-3.09, -2.51, 20.8], [-3.1, -4.39, 20.82], [-3.11, -14.89, 22.68], [-6.21, -1.87, 22.63], [-1.55, -2.59, 23.35], [-1.55, -4.36, 23.45], [-3.1, -10.08, 6.75], [-3.1, -11.83, 6.56], [-4.65, -12.41, 7.32], [-4.65, -14.31, 7.39], [-4.65, -9.97, 9.23], [-4.65, -11.85, 9.2], [-6.2, -12.43, 10.08], [-6.2, -14.33, 10.08], [-3.1, -9.95, 11.88], [-3.1, -11.85, 11.88], [-4.65, -12.44, 12.77], [-4.65, -14.34, 12.77], [-4.65, -9.95, 14.56], [-4.65, -11.85, 14.56], [-6.2, -12.44, 15.46], [-6.2, -14.34, 15.46], [-3.1, -9.95, 17.25], [-3.1, -11.85, 17.25], [-4.65, -12.44, 18.14], [-4.65, -14.34, 18.14], [-4.65, -9.94, 19.94], [-4.65, -11.84, 19.94], [-6.2, -12.45, 20.8], [-6.2, -14.34, 20.82], [-3.1, -9.92, 22.67], [-3.11, -11.82, 22.63], [-4.65, -12.54, 23.33], [-4.65, -14.3, 23.46], [-6.21, -10.08, 6.75], [-6.2, -11.83, 6.56], [-7.75, -12.41, 7.32], [-7.76, -14.31, 7.39], [-7.76, -9.97, 9.23], [-7.76, -11.85, 9.2], [-3.1, -12.43, 10.08], [-3.1, -14.33, 10.08], [-6.2, -9.95, 11.88], [-6.2, -11.85, 11.88], [-7.75, -12.44, 12.77], [-7.75, -14.34, 12.77], [-7.75, -9.95, 14.56], [-7.75, -11.85, 14.56], [-3.1, -12.44, 15.46], [-3.1, -14.34, 15.46], [-6.2, -9.95, 17.25], [-6.2, -11.85, 17.25], [-7.75, -12.44, 18.14], [-7.75, -14.34, 18.14], [-7.75, -9.94, 19.94], [-7.75, -11.85, 19.94], [-3.11, -12.45, 20.79], [-3.1, -14.33, 20.82], [-6.2, -9.92, 22.67], [-6.19, -11.82, 22.64], [-7.76, -12.54, 23.27], [-7.75, -14.3, 23.42], [-4.07, -13.83, 44.64], [-0.97, -0.4, 42.47], [-4.07, -0.41, 42.47], [-0.97, -1.9, 40.3], [-4.07, -13.83, 37.59], [-2.52, -1.9, 35.48], [-5.61, -13.83, 35.47], [-0.96, -1.91, 33.36], [-4.07, -13.84, 30.63], [-0.99, -0.43, 28.46], [-4.06, -0.41, 28.63], [-0.89, -1.88, 26.21], [-4.07, -1.9, 44.64], [-4.07, -3.39, 42.47], [-0.96, -3.39, 42.47], [-4.07, -4.88, 40.3], [-4.07, -1.89, 37.59], [-5.62, -4.88, 35.48], [-5.61, -1.9, 35.47], [-4.07, -4.89, 33.36], [-4.07, -1.93, 30.77], [-4.05, -3.41, 28.59], [-0.97, -3.37, 28.44], [-4.06, -4.87, 26.39], [-4.07, -7.86, 44.64], [-4.07, -9.35, 42.47], [-7.17, -9.36, 42.47], [-4.07, -10.85, 40.3], [-4.07, -7.86, 37.59], [-5.62, -10.85, 35.48], [-5.61, -7.86, 35.47], [-4.07, -10.86, 33.36], [-4.07, -7.97, 30.63], [-4.1, -9.45, 28.45], [-7.22, -9.37, 28.48], [-4.1, -10.93, 26.19], [-7.17, -4.88, 44.64], [-7.17, -6.37, 42.47], [-4.07, -6.37, 42.47], [-7.17, -7.86, 40.3], [-7.17, -4.88, 37.59], [-2.52, -7.86, 35.48], [-2.51, -4.88, 35.47], [-7.17, -7.87, 33.36], [-7.17, -4.84, 30.64], [-7.14, -6.35, 28.48], [-4.03, -6.38, 28.54], [-7.11, -7.83, 26.3], [-7.17, -10.85, 44.64], [-7.17, -12.34, 42.47], [-4.07, -12.34, 42.47], [-7.17, -13.83, 40.3], [-7.17, -10.84, 37.59], [-8.72, -13.83, 35.48], [-2.51, -10.85, 35.47], [-7.17, -13.84, 33.36], [-7.18, -10.82, 30.68], [-7.15, -12.38, 28.55], [-4.06, -12.37, 28.42], [-7.18, -13.9, 26.41]], "relaxed_positions_A": [[-3.1, -5.11, 6.75], [-3.1, -6.86, 6.56], [-4.65, -7.44, 7.32], [-4.65, -9.34, 7.39], [-4.65, -4.99, 9.23], [-4.65, -6.88, 9.2], [-6.2, -7.45, 10.08], [-6.2, -9.36, 10.08], [-3.1, -4.98, 11.88], [-3.1, -6.88, 11.88], [-4.65, -7.47, 12.77], [-4.65, -9.36, 12.77], [-4.65, -4.98, 14.56], [-4.65, -6.88, 14.56], [-6.2, -7.47, 15.46], [-6.2, -9.36, 15.46], [-3.1, -4.98, 17.25], [-3.1, -6.88, 17.25], [-4.65, -7.47, 18.14], [-4.65, -9.36, 18.14], [-4.65, -4.97, 19.95], [-4.65, -6.87, 19.94], [-6.2, -7.48, 20.8], [-6.2, -9.36, 20.83], [-3.09, -4.94, 22.69], [-3.1, -6.85, 22.64], [-4.66, -7.58, 23.29], [-4.65, -9.33, 23.46], [-3.1, -0.13, 6.75], [-3.1, -1.88, 6.56], [-4.65, -2.47, 7.32], [-4.65, -4.37, 7.39], [-4.65, -0.02, 9.23], [-4.65, -1.91, 9.2], [-6.2, -2.48, 10.08], [-6.2, -4.39, 10.08], [-3.1, -0.01, 11.88], [-3.1, -1.91, 11.88], [-4.65, -2.49, 12.77], [-4.65, -4.39, 12.77], [-4.65, -0.01, 14.56], [-4.65, -1.91, 14.56], [-6.2, -2.49, 15.46], [-6.2, -4.39, 15.46], [-3.1, -0.01, 17.25], [-3.1, -1.91, 17.25], [-4.65, -2.49, 18.14], [-4.65, -4.39, 18.14], [-7.75, -14.91, 19.95], [-4.65, -1.9, 19.94], [-6.21, -2.51, 20.8], [-6.2, -4.39, 20.83], [-6.19, -14.89, 22.69], [-3.1, -1.87, 22.64], [-4.66, -2.59, 23.27], [-4.65, -4.35, 23.45], [-6.21, -5.11, 6.75], [-6.2, -6.86, 6.56], [-1.55, -7.44, 7.32], [-7.76, -9.34, 7.39], [-1.55, -4.99, 9.23], [-1.55, -6.88, 9.2], [-3.1, -7.45, 10.08], [-3.1, -9.36, 10.08], [-6.2, -4.98, 11.88], [-6.2, -6.88, 11.88], [-7.75, -7.47, 12.77], [-7.75, -9.36, 12.77], [-1.55, -4.98, 14.56], [-1.55, -6.88, 14.56], [-3.1, -7.47, 15.46], [-3.1, -9.36, 15.46], [-6.2, -4.98, 17.25], [-6.2, -6.88, 17.25], [-7.75, -7.47, 18.14], [-7.75, -9.36, 18.14], [-1.55, -4.97, 19.95], [-1.55, -6.87, 19.94], [-3.1, -7.48, 20.8], [-3.1, -9.36, 20.82], [-6.21, -4.95, 22.7], [-6.21, -6.85, 22.64], [-7.76, -7.58, 23.31], [-7.75, -9.34, 23.44], [-6.21, -0.13, 6.75], [-6.2, -1.88, 6.56], [-1.55, -2.47, 7.32], [-1.55, -4.37, 7.39], [-1.55, -0.02, 9.23], [-1.55, -1.91, 9.2], [-3.1, -2.48, 10.08], [-3.1, -4.39, 10.08], [-6.2, -0.01, 11.88], [-6.2, -1.91, 11.88], [-1.55, -2.49, 12.77], [-1.55, -4.39, 12.77], [-1.55, -0.01, 14.56], [-1.55, -1.91, 14.56], [-3.1, -2.49, 15.46], [-3.1, -4.39, 15.46], [-6.2, -0.01, 17.25], [-6.2, -1.91, 17.25], [-1.55, -2.49, 18.14], [-1.55, -4.39, 18.14], [-4.65, -14.91, 19.94], [-1.55, -1.9, 19.94], [-3.1, -2.5, 20.81], [-3.1, -4.39, 20.83], [-3.11, -14.89, 22.69], [-6.21, -1.87, 22.63], [-1.55, -2.6, 23.35], [-1.55, -4.37, 23.47], [-3.1, -10.08, 6.75], [-3.1, -11.83, 6.56], [-4.65, -12.41, 7.32], [-4.65, -14.31, 7.39], [-4.65, -9.97, 9.23], [-4.65, -11.85, 9.2], [-6.2, -12.43, 10.08], [-6.2, -14.33, 10.08], [-3.1, -9.95, 11.88], [-3.1, -11.85, 11.88], [-4.65, -12.44, 12.77], [-4.65, -14.34, 12.77], [-4.65, -9.95, 14.56], [-4.65, -11.85, 14.56], [-6.2, -12.44, 15.46], [-6.2, -14.34, 15.46], [-3.1, -9.95, 17.25], [-3.1, -11.85, 17.25], [-4.65, -12.44, 18.14], [-4.65, -14.34, 18.14], [-4.65, -9.94, 19.94], [-4.65, -11.84, 19.94], [-6.2, -12.45, 20.8], [-6.2, -14.34, 20.83], [-3.1, -9.92, 22.68], [-3.11, -11.82, 22.63], [-4.65, -12.55, 23.33], [-4.65, -14.31, 23.48], [-6.21, -10.08, 6.75], [-6.2, -11.83, 6.56], [-7.75, -12.41, 7.32], [-7.76, -14.31, 7.39], [-7.76, -9.97, 9.23], [-7.76, -11.85, 9.2], [-3.1, -12.43, 10.08], [-3.1, -14.33, 10.08], [-6.2, -9.95, 11.88], [-6.2, -11.85, 11.88], [-7.75, -12.44, 12.77], [-7.75, -14.34, 12.77], [-7.75, -9.95, 14.56], [-7.75, -11.85, 14.56], [-3.1, -12.44, 15.46], [-3.1, -14.34, 15.46], [-6.2, -9.95, 17.25], [-6.2, -11.85, 17.25], [-7.75, -12.44, 18.14], [-7.75, -14.34, 18.14], [-7.75, -9.94, 19.95], [-7.75, -11.85, 19.94], [-3.11, -12.45, 20.8], [-3.1, -14.33, 20.83], [-6.2, -9.92, 22.69], [-6.19, -11.82, 22.64], [-7.76, -12.54, 23.27], [-7.75, -14.3, 23.44], [-4.07, -13.84, 44.65], [-0.97, -0.41, 42.48], [-4.06, -0.41, 42.48], [-0.96, -1.9, 40.31], [-4.06, -13.83, 37.6], [-2.51, -1.9, 35.49], [-5.61, -13.84, 35.48], [-0.96, -1.91, 33.37], [-4.06, -13.84, 30.62], [-1.0, -0.41, 28.46], [-4.06, -0.39, 28.63], [-0.88, -1.87, 26.24], [-4.07, -1.9, 44.65], [-4.07, -3.39, 42.48], [-0.96, -3.4, 42.48], [-4.07, -4.89, 40.31], [-4.06, -1.9, 37.6], [-5.62, -4.89, 35.49], [-5.61, -1.9, 35.48], [-4.06, -4.9, 33.37], [-4.06, -1.94, 30.75], [-4.05, -3.44, 28.59], [-0.97, -3.37, 28.42], [-4.1, -4.89, 26.39], [-4.07, -7.87, 44.65], [-4.07, -9.36, 42.48], [-7.16, -9.36, 42.48], [-4.07, -10.85, 40.31], [-4.06, -7.87, 37.6], [-5.62, -10.85, 35.49], [-5.61, -7.87, 35.48], [-4.06, -10.86, 33.37], [-4.07, -7.96, 30.64], [-4.1, -9.45, 28.48], [-7.22, -9.39, 28.49], [-4.11, -10.89, 26.23], [-7.17, -4.89, 44.65], [-7.17, -6.38, 42.48], [-4.06, -6.38, 42.48], [-7.17, -7.87, 40.31], [-7.17, -4.88, 37.6], [-2.51, -7.87, 35.49], [-2.51, -4.89, 35.48], [-7.16, -7.88, 33.37], [-7.16, -4.82, 30.62], [-7.14, -6.35, 28.49], [-4.03, -6.36, 28.56], [-7.14, -7.85, 26.34], [-7.17, -10.85, 44.65], [-7.17, -12.34, 42.48], [-4.06, -12.35, 42.48], [-7.17, -13.84, 40.31], [-7.17, -10.85, 37.6], [-8.72, -13.84, 35.49], [-2.51, -10.85, 35.48], [-7.16, -13.85, 33.37], [-7.17, -10.83, 30.67], [-7.15, -12.4, 28.56], [-4.06, -12.36, 28.42], [-7.22, -13.9, 26.41]], "largest_force_eV_per_A": 0.04}, "run_times": ["structure search with the learned potential PET-MAD and D3 (228 atoms): 382 s on 16 vCPUs (AMD EPYC).", "r²SCAN+rVV10 potentials and edges of a bulk crystal in our DFT code, 2 runs (4 to 8 atoms): 4 to 5 s each on 16 vCPUs (AMD EPYC).", "HSE06 band edges of a bulk crystal in our DFT code, 2 runs (4 to 8 atoms): 8 to 18 s each on 16 vCPUs (AMD EPYC, Intel Xeon).", "r²SCAN+rVV10 relaxation of a slab in our DFT code, 3 runs (60 to 228 atoms): 158 to 1,237 s each on 16 vCPUs (Intel Xeon).", "r²SCAN+rVV10 single point of a slab in our DFT code, 3 runs (60 to 228 atoms): 42 to 802 s each on 16 vCPUs (AMD EPYC, Intel Xeon)."]}